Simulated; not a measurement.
{"series": "Paramagnetic Tc on a cation's site, where that cation's formal charge and the defect's charge add to +5, with S = 1", "what_changes": "the host or the site, and with them perhaps the atom that holds the spin", "about": "These values are gathered from the members' own records, and the series may have further members that aren't given here. A pair of members is compared in the methods that have both. The methods disagree on it if two put it in opposite orders, each by more than any stated margin, and it's otherwise too close to tell if one is within that margin. Signs are counted likewise. A percentage is null where the mean size is within the margin. Agreement between methods doesn't show that they're right.", "quantities": [{"quantity": "the isotropic hyperfine coupling of ⁹⁹Tc, in MHz", "methods_and_checks": ["These are calculated by DFT in VASP, in HSE06, a dielectric-dependent PBE0, r²SCAN and PBEsol, all at HSE06's static structure, with no spin–orbit coupling. Even in the hybrids, a small isotropic part can be off by tens of per cent or more for that reason, as each record's tests on radicals show. Each cell has one k-point. For the same spin density a coupling goes as 1/S. Against measured couplings, HSE06's median error in size was 7% for nuclei other than transition-metal guests' own, which passed our check, and 39% for those, which missed it: d³ and d⁵ ions were too small, and the d⁷ and d⁸ ions of Co, Ni and Cu too large."], "members": [{"member": "Tc_Al(+2) in wurtzite AlN", "HSE06": -270.0, "DD-PBE0": -280.0, "r²SCAN": -261.0, "PBEsol": -181.0}, {"member": "Tc_Al(+2) in α-Al₂O₃", "HSE06": -337.0, "DD-PBE0": -375.0, "r²SCAN": -331.0, "PBEsol": -232.0}, {"member": "Tc_Ga(+2) in crystalline InGaZnO₄, with Ga and Zn ordered in rows", "HSE06": -324.0, "DD-PBE0": -337.0, "r²SCAN": -312.0, "PBEsol": -214.0}, {"member": "Tc_Ga(+2) in wurtzite GaN", "HSE06": -255.0, "DD-PBE0": -250.0, "r²SCAN": -242.0, "PBEsol": -168.0}, {"member": "Tc_Ga(+2) in β-Ga₂O₃", "note": "on site 2 of Ga's 2 kinds (6 O at a mean 2.00 Å in the crystal)", "HSE06": -329.0, "DD-PBE0": -349.0, "r²SCAN": -323.0, "PBEsol": -219.0}, {"member": "Tc_Ge(+1) in rutile GeO₂", "note": "another state is close", "HSE06": -292.0, "DD-PBE0": -307.0, "r²SCAN": -288.0, "PBEsol": -177.0}, {"member": "Tc_Hf(+1) in monoclinic HfO₂", "HSE06": -334.0, "DD-PBE0": -338.0, "r²SCAN": -313.0, "PBEsol": -222.0}, {"member": "Tc_In(+2) in bixbyite In₂O₃", "note": "on site 2 of In's 2 kinds (6 O at a mean 2.19 Å in the crystal)", "HSE06": -319.0, "DD-PBE0": -327.0, "r²SCAN": -302.0, "PBEsol": -179.0}, {"member": "Tc_In(+2) in zinc-blende InP", "HSE06": -165.0, "DD-PBE0": -133.0, "r²SCAN": -124.0, "PBEsol": -81.4}, {"member": "Tc_Mg(+3) in rock-salt MgO", "HSE06": -335.0, "DD-PBE0": -376.0, "r²SCAN": -328.0, "PBEsol": -231.0}, {"member": "Tc_Si(+1) in α-quartz SiO₂", "HSE06": -322.0, "DD-PBE0": -387.0, "r²SCAN": -302.0, "PBEsol": -222.0}, {"member": "Tc_Si(+1) in β-Si₃N₄", "HSE06": -273.0, "DD-PBE0": -286.0, "r²SCAN": -257.0, "PBEsol": -176.0}, {"member": "Tc_Sn(+1) in rutile SnO₂", "HSE06": -305.0, "DD-PBE0": -317.0, "r²SCAN": -296.0, "PBEsol": -182.0}, {"member": "Tc_Ti(+1) in rutile TiO₂", "HSE06": -331.0, "DD-PBE0": -304.0, "r²SCAN": -318.0, "PBEsol": -205.0}, {"member": "Tc_Ti(+1) in tetragonal SrTiO₃", "note": "its own record has a further note", "HSE06": -330.0, "DD-PBE0": -315.0, "r²SCAN": -309.0, "PBEsol": -203.0}, {"member": "Tc_Zn(+3) in wurtzite ZnO", "HSE06": -326.0, "DD-PBE0": -333.0, "r²SCAN": -315.0, "PBEsol": -217.0}, {"member": "Tc_Zr(+1) in monoclinic ZrO₂", "note": "a small coupling of Zr is rough", "HSE06": -333.0, "DD-PBE0": -332.0, "r²SCAN": -310.0, "PBEsol": -219.0}], "agreement": {"margin": 1.0, "all methods": {"on_each_member's_sign": {"agree": 17, "disagree": 0}, "on_each_pair's_order": {"agree": 95, "disagree": 32, "too_close_to_tell": 9}}, "DD-PBE0 against HSE06": {"on_each_member's_sign": {"agree": 17, "disagree": 0}, "on_each_pair's_order": {"agree": 106, "disagree": 23, "too_close_to_tell": 7}, "mean_difference": -9.76, "mean_absolute_difference_as_percent_of_the_mean_size": 6.3, "mean_absolute_difference_in_changes_between_members_as_percent_of_their_mean_size": 62.7}, "r²SCAN against HSE06": {"on_each_member's_sign": {"agree": 17, "disagree": 0}, "on_each_pair's_order": {"agree": 118, "disagree": 11, "too_close_to_tell": 7}, "mean_difference": 14.6, "mean_absolute_difference_as_percent_of_the_mean_size": 4.8, "mean_absolute_difference_in_changes_between_members_as_percent_of_their_mean_size": 22.7}, "PBEsol against HSE06": {"on_each_member's_sign": {"agree": 17, "disagree": 0}, "on_each_pair's_order": {"agree": 112, "disagree": 15, "too_close_to_tell": 9}, "mean_difference": 109.0, "mean_absolute_difference_as_percent_of_the_mean_size": 35.7, "mean_absolute_difference_in_changes_between_members_as_percent_of_their_mean_size": 41.3}}}, {"quantity": "the net spin in the space that is nearer to the guest than to any other atom, in electrons", "methods_and_checks": ["These are calculated by DFT in VASP, in HSE06, a dielectric-dependent PBE0, r²SCAN and PBEsol, all at HSE06's static structure, with no spin–orbit coupling. Even in the hybrids, a small isotropic part can be off by tens of per cent or more for that reason, as each record's tests on radicals show. Each cell has one k-point. For the same spin density a coupling goes as 1/S. Against measured couplings, HSE06's median error in size was 7% for nuclei other than transition-metal guests' own, which passed our check, and 39% for those, which missed it: d³ and d⁵ ions were too small, and the d⁷ and d⁸ ions of Co, Ni and Cu too large."], "members": [{"member": "Tc_Al(+2) in wurtzite AlN", "HSE06": 1.476, "DD-PBE0": 1.471, "r²SCAN": 1.423, "PBEsol": 1.321}, {"member": "Tc_Al(+2) in α-Al₂O₃", "HSE06": 1.546, "DD-PBE0": 1.571, "r²SCAN": 1.524, "PBEsol": 1.421}, {"member": "Tc_Ga(+2) in crystalline InGaZnO₄, with Ga and Zn ordered in rows", "HSE06": 1.487, "DD-PBE0": 1.487, "r²SCAN": 1.442, "PBEsol": 1.341}, {"member": "Tc_Ga(+2) in wurtzite GaN", "HSE06": 1.448, "DD-PBE0": 1.415, "r²SCAN": 1.389, "PBEsol": 1.288}, {"member": "Tc_Ga(+2) in β-Ga₂O₃", "note": "on site 2 of Ga's 2 kinds (6 O at a mean 2.00 Å in the crystal)", "HSE06": 1.594, "DD-PBE0": 1.599, "r²SCAN": 1.561, "PBEsol": 1.447}, {"member": "Tc_Ge(+1) in rutile GeO₂", "note": "another state is close", "HSE06": 1.572, "DD-PBE0": 1.571, "r²SCAN": 1.541, "PBEsol": 1.426}, {"member": "Tc_Hf(+1) in monoclinic HfO₂", "HSE06": 1.611, "DD-PBE0": 1.596, "r²SCAN": 1.559, "PBEsol": 1.452}, {"member": "Tc_In(+2) in bixbyite In₂O₃", "note": "on site 2 of In's 2 kinds (6 O at a mean 2.19 Å in the crystal)", "HSE06": 1.569, "DD-PBE0": 1.561, "r²SCAN": 1.52, "PBEsol": 1.339}, {"member": "Tc_In(+2) in zinc-blende InP", "HSE06": 1.425, "DD-PBE0": 1.212, "r²SCAN": 1.253, "PBEsol": 0.986}, {"member": "Tc_Mg(+3) in rock-salt MgO", "HSE06": 1.55, "DD-PBE0": 1.579, "r²SCAN": 1.524, "PBEsol": 1.421}, {"member": "Tc_Si(+1) in α-quartz SiO₂", "HSE06": 1.379, "DD-PBE0": 1.431, "r²SCAN": 1.352, "PBEsol": 1.286}, {"member": "Tc_Si(+1) in β-Si₃N₄", "HSE06": 1.388, "DD-PBE0": 1.389, "r²SCAN": 1.341, "PBEsol": 1.241}, {"member": "Tc_Sn(+1) in rutile SnO₂", "HSE06": 1.615, "DD-PBE0": 1.612, "r²SCAN": 1.579, "PBEsol": 1.452}, {"member": "Tc_Ti(+1) in rutile TiO₂", "HSE06": 1.558, "DD-PBE0": 1.494, "r²SCAN": 1.493, "PBEsol": 1.342}, {"member": "Tc_Ti(+1) in tetragonal SrTiO₃", "note": "its own record has a further note", "HSE06": 1.454, "DD-PBE0": 1.409, "r²SCAN": 1.376, "PBEsol": 1.196}, {"member": "Tc_Zn(+3) in wurtzite ZnO", "HSE06": 1.533, "DD-PBE0": 1.524, "r²SCAN": 1.481, "PBEsol": 1.381}, {"member": "Tc_Zr(+1) in monoclinic ZrO₂", "note": "a small coupling of Zr is rough", "HSE06": 1.61, "DD-PBE0": 1.587, "r²SCAN": 1.556, "PBEsol": 1.446}], "agreement": {"margin": 0.02, "all methods": {"on_each_member's_sign": {"agree": 17, "disagree": 0}, "on_each_pair's_order": {"agree": 98, "disagree": 7, "too_close_to_tell": 31}}, "DD-PBE0 against HSE06": {"on_each_member's_sign": {"agree": 17, "disagree": 0}, "on_each_pair's_order": {"agree": 103, "disagree": 4, "too_close_to_tell": 29}, "mean_difference": -0.0181, "mean_absolute_difference_as_percent_of_the_mean_size": 2.1, "mean_absolute_difference_in_changes_between_members_as_percent_of_their_mean_size": 57.2}, "r²SCAN against HSE06": {"on_each_member's_sign": {"agree": 17, "disagree": 0}, "on_each_pair's_order": {"agree": 109, "disagree": 2, "too_close_to_tell": 25}, "mean_difference": -0.053, "mean_absolute_difference_as_percent_of_the_mean_size": 3.5, "mean_absolute_difference_in_changes_between_members_as_percent_of_their_mean_size": 33.7}, "PBEsol against HSE06": {"on_each_member's_sign": {"agree": 17, "disagree": 0}, "on_each_pair's_order": {"agree": 104, "disagree": 7, "too_close_to_tell": 25}, "mean_difference": -0.178, "mean_absolute_difference_as_percent_of_the_mean_size": 11.7, "mean_absolute_difference_in_changes_between_members_as_percent_of_their_mean_size": 77.6}}}]}